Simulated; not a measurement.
{"material": "I4/mmm OsAl₂(001) on I-42m Zr₃GeO₈(001)", "family": "junctions of semiconductors and insulators", "design": {"substrate": "Zr3GeO8", "film": "OsAl2", "fit": 1}, "method": "One abrupt interface between two stoichiometric slabs in vacuum, at 0 K, with the film strained to the substrate. Indices are on the axes of each space group's standard setting. Each crystal was relaxed beforehand in r²SCAN+rVV10 in VASP. The learned potential PET-MAD ranked its faces and endings, and with D3 chose the arrangement, and but for magnetic metals and some other magnets set the film's thinning and inner displacements and each slab's far face, which DFT holds as they are. r²SCAN+rVV10 in our DFT code (PAW, 480 eV, dipole correction) relaxed up to 6 Å on each side of the interface, and the same atoms of each slab alone, for up to three pairs of endings. The values are those of the pair with the highest work of separation less the cost of its two cuts, which is the potential's less what the bare slabs gain in DFT. Band edges are those of the unstrained bulk crystals in HSE06, plus any spin–orbit shift from r²SCAN in VASP, lined up by the atoms' potentials in each slab's middle, and followed to the interface along any field there.", "check_against_measurements": {"summary": "The valence offsets were compared with published measurements on 103 pairs, whatever face was measured, and the conduction offsets on 40, many of them derived from measured gaps. They were 0.91 and 0.93 eV off (root mean square). Half of the valence offsets were within 0.38 eV, but 19 missed by over 1 eV, and the worst by 3.9 eV. Sorted afterwards, those with a face that is said to be made neutral by a partly filled plane, or with a warning of a field, did no better than predicting no change, and those with a gap of over 6 eV were about 1.2 eV off. The work and the dipole are unchecked. About a fifth of the library was added after this comparison: most of its magnets, ordered alloys and semimetals, every crystal of over 24 atoms, and those with Pr, Nd or a noble gas.", "properties": {"valence offset": {"bar": "missed, with a mean error in a change of 0.92 eV, against a bar of 0.35 and 1.76 for predicting no change", "least_change_taken_as_resolved": "0.95 eV"}, "conduction offset": {"bar": "missed, with a mean error in a change of 0.70 eV, against a bar of 0.35 and 1.42 for predicting no change", "least_change_taken_as_resolved": "0.95 eV"}}}, "known_limit": "Our DFT code often warns that a k-mesh, which is shifted off Γ, lacks the crystal's symmetry. For 107 bulk crystals with that warning, the HSE06 gaps were within 0.1 eV of VASP's. Its effect on the slabs is untested.", "warnings": ["Nothing tests how far the two crystals would react in time, or whether this interface could be grown. Other faces, endings or oxygen contents can give very different values."], "caution": "Some of these results are doubtful; see the notes after them.", "substrate": {"formula": "Zr3GeO8", "space_group": "I-42m", "lattice_lengths_A": [5.009, 5.009, 10.454], "face": "(001)", "cells_in_the_ending": 1, "outer_planes_before_relaxing": "O₂, ZrGe at 0.9 Å, O₂ at 1.9 Å, O₂ at 2.6 Å", "on_the_relaxed_bare_face": "each element's outermost atom lies at a depth of 0.0 Å for O, 0.7 Å for Ge and 0.9 Å for Zr", "hse06_gap_eV": 5.72, "r2scan_rvv10_gap_without_spin_orbit_coupling_eV": 4.58, "spin_orbit_coupling_included": true, "bare_ionisation_energy_eV": 8.65, "bare_electron_affinity_eV": 2.94}, "film": {"formula": "OsAl2", "space_group": "I4/mmm", "lattice_lengths_A": [3.149, 3.149, 8.285], "face": "(001)", "cells_in_the_ending": 1, "outer_planes_before_relaxing": "Al, Os at 1.3 Å, Al at 2.7 Å", "on_the_relaxed_bare_face": "each element's outermost atom lies at a depth of 0.0 Å for Al and 1.3 Å for Os", "note": "The lattice lengths are the unstrained crystal's, and the bare levels the strained film's.", "hse06_gap_eV": 1.03, "r2scan_rvv10_gap_without_spin_orbit_coupling_eV": 0.5, "spin_orbit_coupling_included": true, "bare_ionisation_energy_eV": 3.88, "bare_electron_affinity_eV": 2.85}, "fit": "5 cells of OsAl₂(001) on 2 of Zr₃GeO₈(001), with [120] along [110], in 50.2 Å² and 186 atoms; the film is strained by +0.6% and +0.6% in the plane and −0.2% along its normal", "values": {"valence_offset_eV": 3.85, "conduction_offset_eV": -0.83, "work_of_separation_J_per_m2": 2.36, "shortest_distance_across_A": 1.73, "interface_dipole_eV": -0.92, "alignment": "straddling (type I), with the lower conduction edge in OsAl₂ and the higher valence edge in OsAl₂"}, "standard_errors": {}, "definitions": {"valence_offset_eV": "The film's valence edge less the substrate's.", "conduction_offset_eV": "The film's conduction edge less the substrate's.", "work_of_separation_J_per_m2": "The energy to part the interface into two relaxed slabs, with the film still strained.", "shortest_distance_across_A": "The shortest distance between an atom of the substrate and one of the film.", "interface_dipole_eV": "How far joining raises the film's levels against the substrate's, from where a common vacuum level puts them."}, "search": ["the learned potential PET-MAD, with D3's dispersion, relaxed 32 placings of 2 pairs of endings, and has a work of separation of 2.28 J/m² for this one", "Zr₃GeO₈ ends, before relaxing and in one cell of its face, in O₂, ZrGe at 0.9 Å, O₂ at 1.9 Å, O₂ at 2.6 Å", "OsAl₂ ends, before relaxing and in one cell of its face, in Al, Os at 1.3 Å, Al at 2.7 Å"], "other_endings": ["in the same DFT with Zr₃GeO₈ ending in O₂, Zr₂ at 1.0 Å, O₂ at 1.9 Å, O₂ at 2.6 Å, which ranks 0.24 J/m² behind: valence offset +4.09 eV, conduction offset −0.59 eV, dipole −0.78 eV and work of separation 2.10 J/m², with a bare ionisation energy of 8.75 eV for Zr₃GeO₈ and Al–O nearest across (its joined cell's furthest atom, of O, moved 0.76 Å; less sure, for a field in a slab, next to no gap in the joined cell and states deep in a bare slab's gap)"], "bonding": "shortest distance across 1.73 Å (Al–O, the film's atom first); contacts within 1.17 times their covalent radii and 0.7 Å of both atoms' shortest: Al–O 8.0 per nm² at 1.73–1.91 Å", "structure": {"cell_A": [[5.009, 5.009, 0.0], [-5.009, 5.009, 0.0], [0.0, 0.0, 60.48]], "symbols": "O O Zr Zr O O O O Zr Ge O O O O Zr Zr O O O O Zr Ge O O O O Zr Zr O O O O Zr Ge O O O O Zr Zr O O O O Zr Ge O O O O Zr Zr O O O O Zr Ge O O O O Zr Zr O O O O Zr Ge O O O O Zr Zr O O O O Zr Ge O O O O Zr Zr O O O O Zr Ge O O Al Os Al Al Os Al Al Os Al Al Os Al Al Os Al Al Os Al Al Os Al Al Os Al Al Os Al Al Os Al Al Os Al Al Os Al Al Os Al Al Os Al Al Os Al Al Os Al Al Os Al Al Os Al Al Os Al Al Os Al Al Os Al Al Os Al Al Os Al Al Os Al Al Os Al Al Os Al Al Os Al Al Os Al Al Os Al Al Os Al", "substrate_atoms": 96, "positions_from_the_learned_potential_A": [[1.16, 1.18, 7.56], [3.84, 3.85, 7.56], [-0.0, 2.51, 8.52], [-2.51, 5.02, 8.52], [-1.5, 6.52, 9.41], [1.5, 3.51, 9.41], [1.07, 1.08, 10.24], [-1.07, 8.94, 10.24], [2.5, 2.51, 11.12], [-0.0, 0.0, 11.15], [1.08, 3.93, 12.06], [-1.08, 6.09, 12.06], [3.49, 3.49, 12.8], [1.52, 1.52, 12.8], [-2.5, 5.01, 13.75], [0.0, 2.5, 13.75], [0.99, 4.02, 14.71], [-0.99, 5.99, 14.71], [3.57, 3.57, 15.43], [1.44, 1.44, 15.43], [0.0, 0.0, 16.37], [2.5, 2.5, 16.37], [-1.44, 6.44, 17.3], [1.44, 3.57, 17.3], [0.99, 0.99, 18.03], [4.02, 4.02, 18.03], [0.0, 2.5, 18.98], [-2.5, 5.01, 18.98], [-1.52, 6.53, 19.93], [1.52, 3.49, 19.93], [1.07, 1.07, 20.66], [3.94, 3.94, 20.66], [2.5, 2.5, 21.6], [0.0, 0.0, 21.6], [1.11, 3.99, 22.55], [-1.11, 6.04, 22.52], [-1.53, 8.48, 23.34], [1.51, 1.53, 23.31], [-2.47, 4.99, 24.07], [-0.01, 2.39, 24.31], [1.05, 3.92, 25.18], [-1.06, 6.02, 25.07], [-1.09, 8.33, 26.19], [1.33, 1.52, 26.23], [-4.82, 4.85, 26.88], [-2.39, 7.45, 27.28], [-1.75, 5.7, 27.81], [0.95, 4.57, 28.11], [1.16, 6.19, 7.56], [-1.17, 3.85, 7.56], [-0.0, 7.52, 8.52], [2.5, 5.02, 8.52], [-1.5, 1.51, 9.41], [-3.51, 3.51, 9.41], [1.07, 6.09, 10.24], [-1.07, 3.93, 10.24], [-2.51, 2.51, 11.12], [-0.0, 5.01, 11.15], [-3.93, 3.93, 12.06], [3.93, 6.09, 12.06], [-1.52, 3.49, 12.8], [1.52, 6.53, 12.8], [2.5, 5.01, 13.75], [0.0, 7.51, 13.75], [0.99, 9.03, 14.71], [4.02, 5.99, 14.71], [-1.44, 3.57, 15.43], [1.44, 6.44, 15.43], [0.0, 5.01, 16.37], [-2.5, 2.5, 16.37], [3.57, 6.44, 17.3], [1.44, 8.58, 17.3], [0.99, 5.99, 18.03], [-0.99, 4.02, 18.03], [0.0, 7.51, 18.98], [2.5, 5.01, 18.98], [-1.52, 1.52, 19.93], [-3.49, 3.49, 19.93], [1.07, 6.08, 20.66], [-1.07, 3.94, 20.66], [-2.5, 2.5, 21.6], [0.0, 5.01, 21.6], [-3.94, 3.97, 22.58], [3.93, 6.04, 22.59], [-1.47, 3.43, 23.3], [1.48, 6.57, 23.27], [2.43, 5.03, 24.14], [-0.0, 7.6, 24.27], [-3.84, 4.01, 25.24], [4.03, 5.81, 25.25], [-1.33, 3.37, 25.97], [1.48, 6.32, 25.86], [-0.12, 4.97, 26.59], [2.65, 7.22, 26.83], [-1.15, 1.33, 27.83], [1.51, 8.1, 27.86], [-1.53, 3.64, 52.92], [-0.53, 1.63, 51.62], [-1.54, 3.63, 50.3], [-0.54, 1.63, 48.83], [-1.54, 3.63, 47.53], [-0.54, 1.63, 46.19], [-1.54, 3.63, 44.73], [-0.54, 1.63, 43.4], [-1.54, 3.63, 42.06], [-0.54, 1.63, 40.6], [-1.54, 3.63, 39.26], [-0.54, 1.63, 37.93], [-1.54, 3.63, 36.47], [-0.54, 1.63, 35.13], [-1.55, 3.63, 33.82], [-0.54, 1.62, 32.32], [-1.52, 3.62, 31.07], [-0.7, 1.62, 29.63], [1.47, 2.63, 52.92], [-2.54, 5.64, 51.62], [1.47, 2.63, 50.3], [-2.54, 5.64, 48.83], [1.47, 2.63, 47.53], [-2.54, 5.64, 46.19], [1.47, 2.63, 44.73], [-2.54, 5.64, 43.4], [1.47, 2.63, 42.06], [-2.54, 5.64, 40.6], [1.47, 2.63, 39.26], [-2.54, 5.64, 37.93], [1.47, 2.63, 36.47], [-2.54, 5.64, 35.13], [1.48, 2.62, 33.81], [-2.55, 5.61, 32.29], [1.46, 2.6, 31.11], [-2.31, 5.57, 29.58], [2.47, 5.64, 52.92], [3.47, 3.63, 51.62], [2.47, 5.64, 50.3], [3.47, 3.64, 48.83], [2.47, 5.64, 47.53], [3.47, 3.63, 46.19], [2.47, 5.64, 44.73], [3.47, 3.63, 43.4], [2.47, 5.64, 42.06], [3.47, 3.63, 40.6], [2.47, 5.64, 39.26], [3.47, 3.63, 37.93], [2.47, 5.64, 36.47], [3.47, 3.63, 35.13], [2.47, 5.64, 33.81], [3.49, 3.64, 32.32], [2.45, 5.65, 31.14], [3.38, 3.56, 29.7], [-4.54, 4.64, 52.92], [1.47, 7.64, 51.62], [-4.54, 4.64, 50.3], [1.47, 7.64, 48.83], [-4.54, 4.64, 47.53], [1.47, 7.64, 46.19], [-4.54, 4.64, 44.73], [1.47, 7.64, 43.4], [-4.55, 4.64, 42.06], [1.47, 7.64, 40.6], [-4.54, 4.64, 39.26], [1.47, 7.64, 37.93], [-4.54, 4.64, 36.47], [1.47, 7.64, 35.13], [-4.54, 4.64, 33.82], [1.46, 7.68, 32.32], [-4.56, 4.68, 30.91], [1.45, 7.72, 29.65], [-0.53, 6.64, 52.92], [0.47, 4.64, 51.62], [-0.53, 6.64, 50.3], [0.47, 4.64, 48.83], [-0.54, 6.64, 47.53], [0.46, 4.64, 46.19], [-0.54, 6.64, 44.73], [0.46, 4.64, 43.4], [-0.54, 6.64, 42.06], [0.46, 4.64, 40.6], [-0.54, 6.64, 39.26], [0.46, 4.64, 37.93], [-0.54, 6.64, 36.47], [0.46, 4.64, 35.13], [-0.54, 6.65, 33.8], [0.46, 4.62, 32.38], [-0.51, 6.65, 31.11], [0.52, 4.61, 29.78]], "relaxed_positions_A": [[1.16, 1.18, 7.56], [3.84, 3.85, 7.56], [-0.0, 2.51, 8.52], [-2.51, 5.02, 8.52], [-1.5, 6.52, 9.41], [1.5, 3.51, 9.41], [1.07, 1.08, 10.24], [-1.07, 8.94, 10.24], [2.5, 2.51, 11.12], [-0.0, 0.0, 11.15], [1.08, 3.93, 12.06], [-1.08, 6.09, 12.06], [3.49, 3.49, 12.8], [1.52, 1.52, 12.8], [-2.5, 5.01, 13.75], [0.0, 2.5, 13.75], [0.99, 4.02, 14.71], [-0.99, 5.99, 14.71], [3.57, 3.57, 15.43], [1.44, 1.44, 15.43], [0.0, 0.0, 16.37], [2.5, 2.5, 16.37], [-1.44, 6.44, 17.3], [1.44, 3.57, 17.3], [0.99, 0.99, 18.03], [4.02, 4.02, 18.03], [0.0, 2.5, 18.98], [-2.5, 5.01, 18.98], [-1.52, 6.53, 19.93], [1.52, 3.49, 19.93], [1.07, 1.07, 20.66], [3.94, 3.94, 20.66], [2.5, 2.5, 21.6], [0.0, 0.0, 21.6], [1.1, 3.97, 22.51], [-1.12, 6.05, 22.5], [-1.55, 8.45, 23.32], [1.47, 1.51, 23.23], [-2.58, 4.99, 24.14], [-0.07, 2.31, 24.31], [1.04, 3.81, 25.17], [-0.99, 5.86, 25.04], [-1.1, 8.19, 26.16], [1.39, 1.19, 25.89], [-4.85, 4.68, 26.78], [-2.61, 7.37, 27.13], [-1.76, 5.74, 27.79], [1.06, 5.03, 28.11], [1.16, 6.19, 7.56], [-1.17, 3.85, 7.56], [-0.0, 7.52, 8.52], [2.5, 5.02, 8.52], [-1.5, 1.51, 9.41], [-3.51, 3.51, 9.41], [1.07, 6.09, 10.24], [-1.07, 3.93, 10.24], [-2.51, 2.51, 11.12], [-0.0, 5.01, 11.15], [-3.93, 3.93, 12.06], [3.93, 6.09, 12.06], [-1.52, 3.49, 12.8], [1.52, 6.53, 12.8], [2.5, 5.01, 13.75], [0.0, 7.51, 13.75], [0.99, 9.03, 14.71], [4.02, 5.99, 14.71], [-1.44, 3.57, 15.43], [1.44, 6.44, 15.43], [0.0, 5.01, 16.37], [-2.5, 2.5, 16.37], [3.57, 6.44, 17.3], [1.44, 8.58, 17.3], [0.99, 5.99, 18.03], [-0.99, 4.02, 18.03], [0.0, 7.51, 18.98], [2.5, 5.01, 18.98], [-1.52, 1.52, 19.93], [-3.49, 3.49, 19.93], [1.07, 6.08, 20.66], [-1.07, 3.94, 20.66], [-2.5, 2.5, 21.6], [0.0, 5.01, 21.6], [-3.94, 3.95, 22.54], [3.91, 6.03, 22.54], [-1.51, 3.42, 23.32], [1.47, 6.52, 23.22], [2.36, 4.97, 24.15], [-0.05, 7.47, 24.24], [-3.85, 3.8, 25.18], [3.99, 5.7, 25.2], [-1.31, 3.25, 26.02], [1.49, 6.24, 25.83], [-0.14, 4.89, 26.65], [2.65, 7.09, 26.86], [-1.07, 1.25, 27.81], [1.56, 8.09, 27.85], [-1.36, 3.71, 52.97], [-0.36, 1.7, 51.67], [-1.37, 3.71, 50.34], [-0.37, 1.7, 48.88], [-1.37, 3.71, 47.58], [-0.37, 1.7, 46.24], [-1.37, 3.71, 44.78], [-0.37, 1.7, 43.45], [-1.37, 3.71, 42.11], [-0.37, 1.7, 40.65], [-1.37, 3.71, 39.31], [-0.37, 1.7, 37.98], [-1.37, 3.71, 36.51], [-0.37, 1.7, 35.18], [-1.38, 3.7, 33.84], [-0.36, 1.71, 32.35], [-1.36, 3.69, 31.03], [-0.55, 1.64, 29.61], [1.64, 2.71, 52.97], [-2.37, 5.71, 51.67], [1.64, 2.7, 50.34], [-2.37, 5.71, 48.88], [1.64, 2.7, 47.58], [-2.37, 5.71, 46.24], [1.64, 2.7, 44.78], [-2.37, 5.71, 43.45], [1.64, 2.7, 42.11], [-2.37, 5.71, 40.65], [1.64, 2.7, 39.31], [-2.37, 5.71, 37.98], [1.64, 2.7, 36.51], [-2.37, 5.71, 35.18], [1.64, 2.68, 33.83], [-2.37, 5.69, 32.33], [1.64, 2.68, 31.1], [-2.18, 5.68, 29.59], [2.64, 5.71, 52.97], [3.64, 3.71, 51.67], [2.64, 5.71, 50.34], [3.64, 3.71, 48.88], [2.64, 5.71, 47.58], [3.64, 3.71, 46.24], [2.64, 5.71, 44.78], [3.64, 3.71, 43.45], [2.64, 5.71, 42.11], [3.64, 3.71, 40.65], [2.64, 5.71, 39.31], [3.64, 3.71, 37.98], [2.64, 5.71, 36.51], [3.64, 3.71, 35.18], [2.64, 5.72, 33.83], [3.64, 3.71, 32.39], [2.62, 5.72, 31.18], [3.62, 3.68, 29.78], [-4.37, 4.71, 52.97], [1.64, 7.71, 51.67], [-4.37, 4.71, 50.34], [1.64, 7.71, 48.88], [-4.37, 4.71, 47.58], [1.64, 7.71, 46.24], [-4.37, 4.71, 44.78], [1.64, 7.71, 43.45], [-4.38, 4.71, 42.11], [1.64, 7.71, 40.65], [-4.37, 4.71, 39.31], [1.64, 7.71, 37.98], [-4.37, 4.71, 36.51], [1.64, 7.71, 35.18], [-4.37, 4.72, 33.84], [1.64, 7.76, 32.37], [-4.38, 4.74, 31.03], [1.57, 7.79, 29.67], [-0.36, 6.71, 52.97], [0.64, 4.71, 51.67], [-0.36, 6.71, 50.34], [0.64, 4.71, 48.88], [-0.37, 6.71, 47.58], [0.63, 4.71, 46.24], [-0.37, 6.71, 44.78], [0.63, 4.71, 43.45], [-0.37, 6.71, 42.11], [0.63, 4.71, 40.65], [-0.37, 6.71, 39.31], [0.63, 4.71, 37.98], [-0.37, 6.71, 36.51], [0.63, 4.71, 35.18], [-0.37, 6.71, 33.83], [0.62, 4.68, 32.4], [-0.34, 6.72, 31.14], [0.71, 4.72, 29.78]], "largest_force_eV_per_A": 0.032}, "notes_on_the_results": {"warnings": ["The slab of OsAl₂ carries a field, by which its levels are put 0.17 eV higher at the interface than in its middle. The values are less sure for that.", "Alone, the slab of OsAl₂ has states deep in its gap, as a face that isn't fully reconstructed does. Its bare levels, the dipole and the work may therefore be far from a real surface's, and so may the line-up where the crystals hardly bond.", "The joined cell has next to no gap in r²SCAN, so the offsets depend on how the states there are filled.", "The joined cell has rearranged, moving an atom of O in Zr₃GeO₈ by 1.5 Å, and another search could end elsewhere.", "The crystals have begun to react or mix, and the values include that. These atoms have lost at least half of their shortest bonds to their own crystal, and are bonded to the other: 1 O of Zr₃GeO₈ (from Ge to Al)."]}, "run_times": ["structure search with the learned potential PET-MAD and D3 (186 atoms): 316 s on 16 vCPUs (Intel Xeon).", "r²SCAN+rVV10 potentials and edges of a bulk crystal in our DFT code, 2 runs (3 to 12 atoms): 3 to 9 s each on 16 vCPUs (AMD EPYC, Intel Xeon).", "HSE06 band edges of a bulk crystal in our DFT code, 2 runs (3 to 12 atoms): 5 to 13 s each on 16 vCPUs (AMD EPYC).", "r²SCAN+rVV10 relaxation of a slab in our DFT code, 5 runs (90 to 186 atoms): 41 to 1,169 s each on 16 vCPUs (AMD EPYC, Intel Xeon).", "r²SCAN+rVV10 single point of a slab in our DFT code, 5 runs (90 to 186 atoms): 52 to 777 s each on 16 vCPUs (AMD EPYC, Intel Xeon)."]}